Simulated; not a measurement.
{"formula": "WAs2O8", "space_group": "C2/m", "property": "band gap", "method": {"name": "HSE06, without phonons or spin–orbit coupling, but for the values that name the coupling", "program": "dft"}, "notes": ["The change that spin–orbit coupling makes to the gap is from HSE06 made self-consistent with it.", "Coordinates of k are in the reciprocal axes of the conventional cell."], "structure": {"cell": {"a": 15.398, "b": 5.295, "c": 7.271, "beta": 102.94}, "sites": [["W", "4i", 0.0918, 0, 0.2897], ["As", "4i", 0.3359, 0, 0.9529], ["As", "4i", 0.345, 0, 0.3931], ["O", "4i", -0.0204, 0, 0.2337], ["O", "4i", 0.2285, 0, 0.8843], ["O", "4i", 0.2371, 0, 0.3664], ["O", "4i", 0.3864, 0, 0.1927], ["O", "8j", 0.1065, 0.256, 0.1154], ["O", "8j", 0.103, 0.2507, 0.4883]], "relaxed_in": "r²SCAN+rVV10", "starting_structure": "a guess, made by putting other elements into another crystal's structure, and relaxing or resizing it with learned potentials"}, "values": {"band_gap_eV": 4.13, "gap_type": "direct", "valence_top_at": "zone-boundary point k = (1, 0, 0)", "conduction_bottom_at": "zone-boundary point k = (1, 0, 0)", "least_direct_gap_eV": 4.13, "band_gap_with_spin_orbit_eV": 4.12, "least_direct_gap_with_spin_orbit_eV": 4.12}, "ground_state": {"method": "r²SCAN+rVV10", "program": "dft", "energy_above_hull_meV_per_atom": 69, "band_gap_eV": 3.0, "band_gap_with_spin_orbit_eV": 2.98, "magnetic_order": "none"}, "notes_on_the_results": {"notes": ["The valence bands are as high at Γ, to within 0.01 eV."], "on_the_method": {"known_error": "In our tests on 35 oxides of early transition metals to which it gave over 4 eV, HSE06's gap was always wider than the measured one, mostly an edge of absorption, by 1.0 eV on average."}}, "run_times": {"this_property": ["HSE06 single point with band energies, 2 runs (22 atoms): 12 s (15 k-points, bands at 1 k-point) and 32 s (36 k-points, bands at 3 k-points) on 16 vCPUs (AMD EPYC).", "HSE06+SOC single point with band energies (22 atoms, 15 k-points, bands at 1 k-point): 45 s on 32 vCPUs (AMD EPYC).", "Together these used 36 vCPU-minutes."]}}